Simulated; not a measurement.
{"subject": "Segregation of In to the (11-21)[1-100] symmetric tilt boundary of Ru (hcp)", "series": ["Guests at the (11-21)[1-100] symmetric tilt boundary of Ru (hcp), in which the guest changes", "In at the grain boundaries of Ru (hcp), in which the boundary changes", "In at the (11-21)[1-100] symmetric tilt boundary of hcp metals, in which the host changes"], "method": "Plane-wave PAW r²SCAN, at a cutoff of 450 eV, with no spin–orbit coupling, zero-point energy or entropy. The periodic cell has 160 sites and one guest for every 0.84 nm² of the boundary, 9.4 Å from its images. Its size is fixed, and its second boundary, whose atoms are held, is 12.9 Å away. The learned potential PET-MAD proposed forms at the boundary from 21 starts. r²SCAN relaxed 6 of those forms, mostly the likeliest to be lowest. The perfect crystal, in a cell of 96 sites, was searched likewise. The starts had the guest both on sites and in holes, and an atom that it replaces goes to the perfect crystal. A guest beside a vacancy wasn't tried, and a large one may lie lower there. Relaxations ran to 0.015 eV/Å, looser than the program's default, on 5 k-points with a Gaussian smearing of 0.25 eV. Each energy is a single point on 29 k-points, at a smearing of 0.15 eV, with a search for lower electronic states, extrapolated to no smearing. In those the program solves a few k-points and interpolates to the rest, which isn't its default, and the search's trials take a coarser mesh. The other cells' meshes are about as dense. The other methods are such single points on r²SCAN's lowest structures, scaled to their own volume of Ru: PBEsol (360 eV, lengths × 0.9954) and RPBE (360 eV, lengths × 1.0116). Neighbours are an element's atoms up to 1.25 times as far as its nearest. A segregation energy is a form's energy less that of the guest's lowest form in the perfect crystal, so a negative one means that the boundary binds it. Whether the guest would dissolve or precipitate isn't tested.", "known_errors": "In our tests on 14 cases in metals, twice the area moved the lowest segregation energy by 0.04 eV on average (6% of the mean size, and at most 0.20 eV), and the change in the work of separation by 0.05 eV on average (5% of the mean size, and at most 0.39 eV). Harder searches on other potentials found a form over 0.05 eV lower, in the bulk or at the boundary, in none of 40 random cases, and on the faces in 1 of 40.", "lab_check": "This sort missed its lab check, of segregation energies in metals. Differences between guests' enthalpies in one metal were off by 0.43 eV, or 139% of their measured size. The median of three of our higher-energy boundaries stood for a polycrystal. Ours is the lowest site's energy at 0 K, while a measurement is made hot, and averages over many sites.", "clean_boundary": {"method": "r²SCAN", "crystal": "hcp", "disorientation_deg": 35.21, "energy_J_m2": 0.995, "excess_volume_A": 0.05, "work_of_separation_J_m2": 6.13, "roomiest_hole_radius_A": 1.89, "roomiest_hole_radius_in_the_bulk_A": 1.89, "repeat_in_coincidence_cells": 1, "found_by": "A search of 2,897 trials on interatomic potentials, ranked by the learned PET-MAD, varied the grains' slide, the boundary's number of atoms and its repeat, at the crystal's composition. r²SCAN relaxed the lowest candidates, and this is the lowest of those that ended soundly, or the simplest that ties with it."}, "in_the_perfect_crystal": [{"form": "in place of Ru", "r²SCAN": {"site_without_the_guest": {"neighbours": "12 Ru at a mean 2.67 Å", "Voronoi_volume_A3": 13.5}, "guest_to_neighbours_A": {"Ru": [2.72, 2.72, 2.72, 2.72, 2.72, 2.72, 2.76, 2.76, 2.76, 2.76, 2.76, 2.77]}, "guest_Voronoi_volume_A3": 14.6, "largest_move_of_the_host_A": 0.08, "guest_Bader_charge_e": 0.59}}], "at_the_boundary": [{"form": "in place of Ru, 1.3 Å from the plane (the roomiest site)", "such_places_per_nm2": 9.55, "r²SCAN": {"site_without_the_guest": {"neighbours": "12 Ru at a mean 2.70 Å", "Voronoi_volume_A3": 13.7}, "guest_to_neighbours_A": {"Ru": [2.63, 2.64, 2.66, 2.71, 2.73, 2.74, 2.76, 2.79, 2.81, 2.81, 2.95, 3.15]}, "guest_Voronoi_volume_A3": 14.9, "guest_Bader_charge_e": 0.57}}, {"form": "in place of Ru, 0.7 Å from the plane", "such_places_per_nm2": 9.55, "r²SCAN": {"site_without_the_guest": {"neighbours": "12 Ru at a mean 2.71 Å", "Voronoi_volume_A3": 13.7}, "guest_to_neighbours_A": {"Ru": [2.61, 2.64, 2.66, 2.7, 2.72, 2.74, 2.76, 2.77, 2.79, 2.86, 2.96, 3.07]}, "guest_Voronoi_volume_A3": 14.8, "largest_move_of_the_host_A": 0.12}}, {"form": "in place of Ru, on the plane", "such_places_per_nm2": 4.77, "r²SCAN": {"site_without_the_guest": {"neighbours": "12 Ru at a mean 2.70 Å", "Voronoi_volume_A3": 13.7}, "guest_to_neighbours_A": {"Ru": [2.64, 2.64, 2.67, 2.67, 2.7, 2.7, 2.78, 2.78, 2.83, 2.83, 2.94, 2.94]}, "guest_Voronoi_volume_A3": 14.7}}, {"form": "in place of Ru, 1.9 Å from the plane", "such_places_per_nm2": 9.55, "r²SCAN": {"site_without_the_guest": {"neighbours": "12 Ru at a mean 2.68 Å", "Voronoi_volume_A3": 13.6}, "guest_to_neighbours_A": {"Ru": [2.67, 2.68, 2.69, 2.72, 2.73, 2.73, 2.75, 2.77, 2.8, 2.81, 2.91, 2.91]}, "guest_Voronoi_volume_A3": 14.8, "largest_move_of_the_host_A": 0.24, "guest_Bader_charge_e": 0.57}}, {"form": "in place of Ru, 2.6 Å from the plane (the tightest site)", "such_places_per_nm2": 9.55, "r²SCAN": {"site_without_the_guest": {"neighbours": "12 Ru at a mean 2.67 Å", "Voronoi_volume_A3": 13.4}, "guest_to_neighbours_A": {"Ru": [2.7, 2.72, 2.72, 2.73, 2.73, 2.73, 2.74, 2.75, 2.79, 2.79, 2.8, 2.81]}, "guest_Voronoi_volume_A3": 14.7, "largest_move_of_the_host_A": 0.17, "guest_Bader_charge_e": 0.57}}, {"form": "in place of Ru, 3.2 Å from the plane", "such_places_per_nm2": 9.55, "r²SCAN": {"site_without_the_guest": {"neighbours": "12 Ru at a mean 2.67 Å", "Voronoi_volume_A3": 13.4}, "guest_to_neighbours_A": {"Ru": [2.7, 2.7, 2.72, 2.72, 2.72, 2.74, 2.74, 2.77, 2.78, 2.79, 2.8, 2.8]}, "guest_Voronoi_volume_A3": 14.7, "largest_move_of_the_host_A": 0.22, "guest_Bader_charge_e": 0.58}}], "cohesion": {"method": "The cell is parted at the weakest cut that was found for the clean boundary (others may be as weak) by 13 Å of vacuum, with a dipole correction, and relaxed. The change in the work of separation is the guest's energy on the faces less that in its lowest form at the boundary (Rice and Wang's measure), so a positive one strengthens it and a negative one embrittles it. This is ideal brittle parting, with no plasticity, and it matters only as far as the guest gathers there. r²SCAN relaxed 4 of the potential's forms on the faces.", "lab_check": "This sort passed its lab check, of the sign of a guest's effect on cohesion in metals. Most of those measurements are loose, and the size of the change is unchecked.", "doubts": ["Some of these results are doubtful; see the notes after them."], "with_the_guest_in_its_lowest_form_on_or_just_under_either_face": {"form": "added, 1.0 Å beyond the outermost plane of a face", "r²SCAN": {"guest_to_neighbours_A": {"Ru": [2.79, 2.79, 2.83, 2.85, 2.85, 2.88]}, "largest_move_of_the_host_A": 0.07, "guest_Bader_charge_e": 0.3, "change_in_work_function_eV": 0.08, "segregation_energy_eV": -2.99}, "change_in_work_of_separation_eV_per_guest": {"r²SCAN": -2.44, "PBEsol": -2.58, "RPBE": -2.38}, "at_this_coverage": {"r²SCAN": {"J_m2": -0.47, "percent_of_the_clean_work": -7.6}}, "agreement": "The methods agree on the sign. In r²SCAN, PBEsol and RPBE it lowers the work of separation of the boundary. They span 0.20 eV, or 8% of the largest."}, "with_the_guest_left_where_that_cut_finds_it": {"form": "in place of Ru, in the outermost plane of a face", "r²SCAN": {"site_without_the_guest": {"neighbours": "8 Ru at a mean 2.63 Å"}, "guest_off_that_site_A": 0.54, "guest_to_neighbours_A": {"Ru": [2.68, 2.74, 2.77, 2.88, 2.88, 2.93, 3.04, 3.15]}, "largest_move_of_the_host_A": 0.19, "guest_Bader_charge_e": 0.39, "change_in_work_function_eV": -0.01, "segregation_energy_eV": -2.43}, "change_in_work_of_separation_eV_per_guest": {"r²SCAN": -1.89, "PBEsol": -1.96, "RPBE": -1.83}, "at_this_coverage": {"r²SCAN": {"J_m2": -0.36, "percent_of_the_clean_work": -5.9}}, "agreement": "The methods agree on the sign. In r²SCAN, PBEsol and RPBE it lowers the work of this parting, which isn't the easiest. They span 0.13 eV, or 7% of the largest."}, "notes_on_the_results": {"doubts": ["In r²SCAN, on the faces, the cell without the guest is magnetic, which may be an artefact."]}}, "structure": {"about": "The lowest form at the boundary, relaxed in r²SCAN, in Å, from the guest outwards. The boundary is normal to z.", "cell": [[9.367, 0.0, 0.0], [-4.684, 8.943, 0.0], [0.0, 0.0, 25.881]], "atoms": "In 0.00 0.00 0.00; Ru 2.27 0.26 1.31; Ru -1.48 -2.11 0.59; Ru -1.52 2.06 -0.71; Ru -0.32 -0.08 2.69; Ru 0.87 1.66 -1.98; Ru -2.34 -0.45 -1.35; Ru 0.88 -2.54 -0.64; Ru 0.07 -0.86 -2.66; Ru 1.04 2.52 0.66; Ru 2.42 -0.44 -1.36; Ru -2.60 0.26 1.38; Ru 1.18 -2.09 2.04; Ru -1.17 2.37 1.98; Ru -1.49 1.18 -3.25; Ru -1.49 -2.86 -1.98; Ru 3.22 1.99 -0.67; Ru 3.24 -2.05 0.56; Ru 1.20 1.95 3.25; Ru 0.04 4.03 -1.29; Ru -1.15 -2.53 3.25; Ru -0.13 -4.21 1.31; Ru 2.04 -0.46 3.92; Ru -3.76 2.42 0.60; Ru -3.52 -2.09 2.05; Ru -3.82 1.60 -1.95; Ru -4.65 -0.02 -0.05; Ru -2.28 -1.26 -3.90; Ru 0.85 0.78 -4.55; Ru 3.19 1.19 -3.26; Ru 0.84 -3.30 -3.25; Ru 3.19 -2.88 -1.96; Ru -2.64 -0.47 3.92; Ru 2.40 -1.26 -3.90; Ru -1.11 1.58 4.56; Ru -2.29 -4.46 -0.08; Ru -2.32 4.45 -0.04; Ru -2.28 3.63 -2.62; Ru 0.06 3.22 -3.91; Ru 2.42 3.64 -2.61; Ru 4.41 -0.05 2.63; Ru -3.46 1.97 3.27; Ru -0.32 -0.89 5.19; Ru 3.53 -2.51 3.26; Ru 0.06 -1.67 -5.17; Ru 4.73 -0.85 -2.58; Ru 2.04 4.39 2.62; Ru 1.23 -2.91 4.55; Ru -0.30 4.00 3.90; Ru -2.61 4.41 2.63; Ru 3.58 1.56 4.54; Ru -3.84 0.77 -4.54; Ru -1.50 0.36 -5.82; Ru -1.50 -3.70 -4.55; Ru 1.24 1.15 5.85; Ru 5.55 -2.49 -0.64; Ru 4.48 -4.18 1.35; Ru -4.66 4.04 -1.32; Ru -2.28 2.80 -5.18; Ru 2.40 2.80 -5.19; Ru 2.02 3.58 5.18; Ru -5.86 2.40 2.01; Ru 3.19 0.36 -5.82; Ru 3.19 -3.71 -4.55; Ru -1.10 -3.33 5.84; Ru 4.36 -0.88 5.20; Ru -4.62 3.20 -3.90; Ru -2.67 3.58 5.20; Ru -3.45 1.15 5.85; Ru 0.06 2.39 -6.46; Ru 2.02 -1.30 6.49; Ru -2.66 -1.30 6.50; Ru 0.84 -0.05 -7.11; Ru -2.28 -2.08 -6.47; Ru 0.84 -4.11 -5.82; Ru 5.52 -3.29 -3.25; Ru 2.40 -2.08 -6.47; Ru 4.74 -1.67 -5.19; Ru -0.32 3.18 6.49; Ru -1.10 0.74 7.13; Ru -4.99 4.01 3.91; Ru 3.58 -3.33 5.84; Ru -0.32 -1.70 7.78; Ru 5.92 -2.92 4.55; Ru 3.58 0.74 7.14; Ru -3.84 -0.05 -7.11; Ru 1.24 -3.73 7.14; Ru 0.06 -2.50 -7.77; Ru -4.62 2.39 -6.46; Ru -2.28 1.98 -7.76; Ru 2.40 1.98 -7.76; Ru 2.03 2.77 7.77; Ru 1.24 0.34 8.41; Ru -1.50 4.42 -7.11; Ru -1.50 -0.48 -8.40; Ru -2.66 2.77 7.77; Ru -5.00 3.18 6.49; Ru 3.19 -0.48 -8.40; Ru 5.53 -4.11 -5.82; Ru 4.37 -1.70 7.77; Ru -3.45 0.34 8.41; Ru 0.03 1.55 -9.04; Ru 0.84 3.99 -8.40; Ru -0.32 2.37 9.05; Ru -1.10 -4.14 8.41; Ru 4.75 -2.50 -7.76; Ru 2.02 -2.10 9.05; Ru -2.66 -2.10 9.05; Ru -1.10 -0.07 9.70; Ru -2.31 -2.92 -9.04; Ru 0.88 -0.88 -9.70; Ru 2.37 -2.92 -9.04; Ru 5.92 -3.74 7.13; Ru 3.58 -4.13 8.41; Ru -3.84 3.99 -8.40; Ru -4.66 1.55 -9.04; Ru 3.59 -0.07 9.70; Ru -6.18 4.42 -7.11; Ru -1.46 3.59 -9.70; Ru -3.80 -0.88 -9.70; Ru -5.00 2.37 9.05; Ru -2.31 1.14 -10.31; Ru 2.37 1.14 -10.31; Ru -0.32 -2.51 10.35; Ru 1.24 4.40 9.70; Ru 2.02 1.96 10.35; Ru 0.03 -3.33 -10.31; Ru -2.66 1.96 10.35; Ru 1.24 -0.49 10.99; Ru -1.44 -1.31 -10.92; Ru -3.44 4.40 9.70; Ru 0.90 3.16 -10.92; Ru 3.25 -1.31 -10.92; Ru 4.36 -2.51 10.35; Ru -3.45 -0.49 10.99; Ru -0.13 0.83 -11.65; Ru -0.29 1.54 11.63; Ru -1.10 3.98 10.99; Ru 4.71 -3.33 -10.31; Ru -3.78 3.16 -10.92; Ru -6.15 3.59 -9.70; Ru 2.06 -2.93 11.63; Ru -2.63 -2.93 11.63; Ru -1.14 -0.88 12.29; Ru 2.21 -3.64 -11.65; Ru -2.47 -3.64 -11.65; Ru 1.18 -1.31 -12.37; Ru -4.81 0.83 -11.65; Ru -4.97 1.54 11.63; Ru -1.16 3.16 -12.37; Ru 3.55 -0.88 12.29; Ru 1.20 3.59 12.29; Ru -3.50 -1.31 -12.37; Ru -5.79 3.98 10.99; Ru 2.06 1.14 12.90; Ru -2.63 1.14 12.90; Ru -3.48 3.59 12.29; Ru -0.29 -3.33 12.90; Ru 4.40 -3.33 12.90; Ru -5.85 3.16 -12.37"}, "run_times": ["relaxations with the learned potential PET-MAD, which propose the guest's sites, 3 runs (96 to 160 atoms): 134 to 375 s each on 16 vCPUs (AMD EPYC, Intel Xeon).", "r²SCAN relaxation, 4 runs (96 to 97 atoms): 79 to 690 s each on 8 vCPUs (AMD EPYC, Intel Xeon).", "r²SCAN single point, with a search for lower electronic states, in the DFT code, 2 runs (96 atoms): 659 to 3,491 s each on 8 vCPUs (AMD EPYC, Intel Xeon).", "PBEsol stresses of the perfect crystal, for its lattice, in the DFT code (2 atoms): 13 s on 16 vCPUs (AMD EPYC).", "PBEsol single point, with a search for lower electronic states, in the DFT code, 2 runs (96 atoms): 295 to 396 s each on 8 vCPUs (AMD EPYC, Intel Xeon).", "RPBE stresses of the perfect crystal, for its lattice, in the DFT code (2 atoms): 13 s on 16 vCPUs (AMD EPYC).", "RPBE single point, with a search for lower electronic states, in the DFT code, 2 runs (96 atoms): 255 to 1,150 s each on 8 vCPUs (AMD EPYC, Intel Xeon).", "r²SCAN relaxation, 3 runs (160 atoms): 11 to 89 s each on one H200.", "r²SCAN relaxation, 7 runs (160 atoms): 279 to 682 s each on 16 vCPUs (AMD EPYC, Intel Xeon, Intel Xeon 6975P-C).", "r²SCAN single point, with a search for lower electronic states, in the DFT code, 3 runs (160 atoms): 60 to 249 s each on one H200.", "r²SCAN single point, with a search for lower electronic states, in the DFT code, 6 runs (160 atoms): 1,078 to 1,941 s each on 16 vCPUs (AMD EPYC, Intel Xeon).", "PBEsol single point, with a search for lower electronic states, in the DFT code, 3 runs (160 to 161 atoms): 26 to 46 s each on one H100.", "PBEsol single point, with a search for lower electronic states, in the DFT code, 2 runs (160 atoms): 25 to 104 s each on one H200.", "RPBE single point, with a search for lower electronic states, in the DFT code, 4 runs (160 to 161 atoms): 30 to 58 s each on one H100.", "r²SCAN relaxation, 8 runs (160 to 161 atoms): 37 to 108 s each on one H100.", "r²SCAN single point, with a search for lower electronic states, in the DFT code, 6 runs (160 to 161 atoms): 263 to 469 s each on one H100.", "RPBE single point, with a search for lower electronic states, in the DFT code (160 atoms): 42 s on one H200."]}